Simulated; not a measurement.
{"title": "N (adatom) + Ge (top layer) → N (top layer) + Ge (adatom), on Si(001)-2×1, with its top layer of Ge", "sort": "incorporation of an adatom", "process": "epitaxy on Si from the vapour, or its doping, pretreatment or contamination", "equation": "N (adatom) + Ge (top layer) → N (top layer) + Ge (adatom)", "surface": "Si(001)-2×1, with its top layer of Ge: rows of dimers, eight to a cell. It is clean.", "series": [{"series": "incorporation of an adatom, as the dopant changes (crystal: Si; face: (001)-2×1; cover: none; top layers: with its top layer of Ge)", "what_changes": "the dopant", "here": "N"}, {"series": "incorporation of an adatom, as the top layers change (dopant: N; crystal: Si; face: (001)-2×1; cover: none)", "what_changes": "the top layers", "here": "with its top layer of Ge"}], "method": {"slab": "The slab has 7 atomic layers, and was built at the bulk's r²SCAN+rVV10 lattice constants. Its lowest two layers are held, as is the underside's ending of H. The top's reconstruction and cover were chosen, and weren't tested against others. For this record DFT relaxed all but the 64 held atoms of the slab's 145 (Ge₁₆Si₉₆NH₃₂), in a periodic cell of 15.37 by 15.37 Å at 90° (2.36 nm²) that is 22.5 Å high. Any DFT that went into making the slab beforehand, as for its lattice constants, was done in our DFT code, another plane-wave PAW code.", "dft": "Plane-wave PAW DFT in VASP 6.6.1, with a cutoff of 500 eV, the single k-point (0.25, 0.25), Gaussian smearing of 0.02 eV and a dipole correction. The PAW datasets are VASP's Ge_d, H_GW, N_GW_new and Si, whose projectors are applied in real space on slabs. Structures were converged on r²SCAN+rVV10's own forces, to 0.03 eV/Å unless a doubt says otherwise, by our optimiser, in which a learned potential only chooses the next point. Each energy is then a single point from a fresh start, with its total moment held at a whole number. Where a closed shell on a slab had orbitals that polarise easily, or a narrow gap, a start with opposed moments was tried too, and a triplet if that won, if the gap was narrow or, in r²SCAN+rVV10, if one atom had filled and empty levels close together. A molecule with a small gap was tried at other total moments. Other methods began from r²SCAN+rVV10's moments, and on a slab kept an open shell's total. The lowest state is given, and that search can miss a lower one. The values in HSE06-D3(BJ), rev-vdW-DF2 and RPBE are such single points on r²SCAN+rVV10's structures, and not those methods' own minima or saddles. RPBE has no dispersion term, so can put a state that dispersion binds, as it does a large adsorbed molecule, far too high. Short launches in RPBE start each run, seed its spins, and print the charges of r²SCAN+rVV10's orbitals, which they then hold still. Their energies and forces, of which VASP can warn, aren't used.", "search": "Where a state's sites or forms were searched, that was done with the potential PET-MAD (PET-MAD-S 1.6, learned from r²SCAN without spin), with D3(BJ) added. DFT relaxed the lowest few, and its lowest is given, passing over any that were seen to have split or swapped atoms. A lower form may exist."}, "known_errors": ["This sort of energy hasn't been checked against measurements. These checks, and any counts of repeated searches, are from calculations in our DFT code, another code. On our DFT code's structures for 81 cases, VASP's barriers and energies differed from that code's by a mean 0.016 eV in r²SCAN+rVV10 (1.4% of their mean size), by 0.009 eV or less in HSE06-D3(BJ) and RPBE (under 1%), and by 0.031 eV in rev-vdW-DF2 (3%). In the 38 quickest of 64 cases that were repeated whole, r²SCAN+rVV10's values differed by a median 0.013 eV (1%). But three of those searches ended with another path or site, and had values up to fourfold, or 1.5 eV, apart.", "In our DFT code, a finer k-mesh moved barriers and reaction energies by under 0.01 eV on average (under 1%), and by 0.17 eV at most.", "Energies are electronic ones, extrapolated to no smearing, with no zero-point, thermal or entropy terms and no spin–orbit coupling. They hold for this slab and coverage, and the slab's size wasn't varied for this case."], "values": [{"quantity": "incorporation energy", "definition": "The change in energy as an adatom of N and one Ge atom of the top layer swap roles, which is negative where that is favoured. Each adatom is in the lowest place that was found near the site, other than those in which it enters the lattice, which can be lower. The displaced atom is kept out of the dopant's own bonds to the layer below, where it can lie lower. No path between the two was calculated.", "eV": {"r²SCAN+rVV10": -1.25, "HSE06-D3(BJ)": -1.23, "rev-vdW-DF2": -1.02, "RPBE": -0.97}, "agreement": "The slab's 3 methods with dispersion agree on the sign, and span 0.23 eV, or 18% of r²SCAN+rVV10's value. RPBE, without dispersion, has the same sign as r²SCAN+rVV10."}], "notes": ["HSE06-D3(BJ)'s exact exchange is on VASP's coarser grid (PRECFOCK = Fast). "], "states": {"about": "All of these are r²SCAN+rVV10's, unless a key names another method. An atom's number is its place in the cell, and a bonded neighbour is any atom within about 1.3 times the sum of the covalent radii, which at a saddle can be a mere contact. An atom's moment is that within its Voronoi cell. A slab's gap and edges are those of the whole thin slab at its k-points, surface states and underside included, so they aren't the material's own. Those points omit Γ, so they can overstate even the slab's gap, and serve only to compare states. The dipole is the whole cell's, and is positive where its positive end is on top. Bader's charges are left out where their basins were doubtful, and on a slab with covalent bonds between like atoms, where their signs can mislead. Hirshfeld's are on another scale, and are usually several times smaller. ", "each": [{"state": "N as an adatom", "formula": "Ge₁₆Si₉₆NH₃₂", "forms_relaxed_by_dft": 2, "bonded_neighbours_Å": {"N145": "Si24 1.75, Ge8 1.91, Ge12 1.94", "Ge11": "Si23 2.47, Si27 2.47, Ge12 2.49"}, "hirshfeld_charges_e": {"N145": -0.33, "Ge11": -0.04}, "moments_muB": {"cell": 1.0, "Si24": 0.22, "Ge12": 0.15, "Ge8": 0.11}, "gap_eV": {"r²SCAN+rVV10": 0.35, "HSE06-D3(BJ)": 0.57}, "band_edges_from_the_vacuum_eV": {"r²SCAN+rVV10": {"highest_filled": -5.17, "lowest_empty": -4.81}, "HSE06-D3(BJ)": {"highest_filled": -5.19, "lowest_empty": -4.62}}, "dipole_e_Å": -0.11, "positions_Å": "Ge8 10.24 4.09 15.05; Ge11 7.88 7.62 15.43; Ge12 10.33 7.50 15.03; Si23 7.81 5.78 13.79; Si24 11.51 5.83 13.41; Si27 7.75 9.46 13.79; N145 11.17 5.75 15.13"}, {"state": "N in the top layer, and the Ge atom that it displaced as an adatom nearby", "formula": "Ge₁₆Si₉₆NH₃₂", "forms_relaxed_by_dft": 8, "bonded_neighbours_Å": {"Ge145": "Si24 2.49, Ge12 2.51, Ge8 2.51", "N11": "Si23 1.77, Si27 1.80, Ge12 1.98"}, "hirshfeld_charges_e": {"Ge145": 0.05, "N11": -0.33}, "moments_muB": {"cell": 1.0, "Ge7": 0.56}, "gap_eV": {"r²SCAN+rVV10": 0.67, "HSE06-D3(BJ)": 1.02}, "band_edges_from_the_vacuum_eV": {"r²SCAN+rVV10": {"highest_filled": -5.07, "lowest_empty": -4.4}, "HSE06-D3(BJ)": {"highest_filled": -5.17, "lowest_empty": -4.15}}, "dipole_e_Å": -0.04, "positions_Å": "Ge8 10.77 3.93 15.04; N11 8.32 7.71 14.34; Ge12 10.22 7.66 14.92; Si23 7.83 6.15 13.69; Si24 11.48 5.80 13.59; Si27 7.86 9.35 13.75; Ge145 11.74 6.01 16.06"}]}, "run_times": ["relaxations with the learned potential PET-MAD and D3(BJ), 2 runs (145 atoms): 467 to 753 s each on 8 vCPUs (AMD EPYC).", "r²SCAN+rVV10 relaxation in VASP, with the learned potential PET-MAD choosing the steps, 10 runs (145 atoms): 1,191 to 6,276 s each on 32 vCPUs (AMD EPYC, Intel Xeon).", "r²SCAN+rVV10 single point in VASP, after a rough start in RPBE, 10 runs (145 atoms): 1,448 to 2,855 s each on 32 vCPUs (AMD EPYC, Intel Xeon).", "rev-vdW-DF2 single point in VASP, after a rough start in RPBE, 2 runs (145 atoms): 910 to 1,317 s each on 32 vCPUs (AMD EPYC, Intel Xeon).", "RPBE single point in VASP, after a rough start in RPBE, 2 runs (145 atoms): 532 to 615 s each on 32 vCPUs (AMD EPYC).", "HSE06-D3(BJ) single point in VASP, after a rough start in RPBE, 2 runs (145 atoms): 2,533 to 4,123 s each on 32 vCPUs (AMD EPYC)."]}